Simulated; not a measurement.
{"material": "Fm-3m SrSe(100) on I4/mmm Sr₃Ti₂O₇(001)", "family": "junctions of semiconductors and insulators", "design": {"substrate": "Sr3Ti2O7", "film": "SrSe", "fit": 1}, "method": "One abrupt interface between two stoichiometric slabs in vacuum, at 0 K, with the film strained to the substrate. Indices are on the axes of each space group's standard setting. Each crystal was relaxed beforehand in r²SCAN+rVV10 in VASP. The learned potential PET-MAD ranked its faces and endings, and with D3 chose the arrangement, and but for magnetic metals and some other magnets set the film's thinning and inner displacements and each slab's far face, which DFT holds as they are. r²SCAN+rVV10 in our DFT code (PAW, 480 eV, dipole correction) relaxed up to 6 Å on each side of the interface, and the same atoms of each slab alone, for up to three pairs of endings. The values are those of the pair with the highest work of separation less the cost of its two cuts, which is the potential's less what the bare slabs gain in DFT. Band edges are those of the unstrained bulk crystals in HSE06, plus any spin–orbit shift from r²SCAN in VASP, lined up by the atoms' potentials in each slab's middle, and followed to the interface along any field there.", "check_against_measurements": {"summary": "The valence offsets were compared with published measurements on 103 pairs, whatever face was measured, and the conduction offsets on 40, many of them derived from measured gaps. They were 0.91 and 0.93 eV off (root mean square). Half of the valence offsets were within 0.38 eV, but 19 missed by over 1 eV, and the worst by 3.9 eV. Sorted afterwards, those with a face that is said to be made neutral by a partly filled plane, or with a warning of a field, did no better than predicting no change, and those with a gap of over 6 eV were about 1.2 eV off. The work and the dipole are unchecked. About a fifth of the library was added after this comparison: most of its magnets, ordered alloys and semimetals, every crystal of over 24 atoms, and those with Pr, Nd or a noble gas.", "properties": {"valence offset": {"bar": "missed, with a mean error in a change of 0.92 eV, against a bar of 0.35 and 1.76 for predicting no change", "least_change_taken_as_resolved": "0.95 eV"}, "conduction offset": {"bar": "missed, with a mean error in a change of 0.70 eV, against a bar of 0.35 and 1.42 for predicting no change", "least_change_taken_as_resolved": "0.95 eV"}}}, "known_limit": "Our DFT code often warns that a k-mesh, which is shifted off Γ, lacks the crystal's symmetry. For 107 bulk crystals with that warning, the HSE06 gaps were within 0.1 eV of VASP's. Its effect on the slabs is untested.", "warnings": ["Nothing tests how far the two crystals would react in time, or whether this interface could be grown. Other faces, endings or oxygen contents can give very different values."], "substrate": {"formula": "Sr3Ti2O7", "space_group": "I4/mmm", "lattice_lengths_A": [3.896, 3.896, 20.329], "face": "(001)", "cells_in_the_ending": 1, "outer_planes_before_relaxing": "SrO, TiO₂ at 2.0 Å", "on_the_relaxed_bare_face": "each element's outermost atom lies at a depth of 0.0 Å for O, 0.2 Å for Sr and 1.9 Å for Ti", "hse06_gap_eV": 3.45, "r2scan_rvv10_gap_without_spin_orbit_coupling_eV": 2.35, "spin_orbit_coupling_included": true, "bare_ionisation_energy_eV": 4.75, "bare_electron_affinity_eV": 1.3}, "film": {"formula": "SrSe", "space_group": "Fm-3m", "lattice_lengths_A": [6.251, 6.251, 6.251], "face": "(100)", "cells_in_the_ending": 1, "outer_planes_before_relaxing": "SrSe, SrSe at 3.1 Å", "on_the_relaxed_bare_face": "each element's outermost atom lies at a depth of 0.0 Å for Se and 0.1 Å for Sr", "note": "The lattice lengths are the unstrained crystal's, and the bare levels the strained film's.", "hse06_gap_eV": 2.94, "r2scan_rvv10_gap_without_spin_orbit_coupling_eV": 2.6, "spin_orbit_coupling_included": true, "bare_ionisation_energy_eV": 4.86, "bare_electron_affinity_eV": 1.92}, "fit": "4 cells of SrSe(100) on 5 of Sr₃Ti₂O₇(001), with [01-1] along [2-10], in 75.9 Å² and 168 atoms; the film is strained by −1.5% and −1.5% in the plane and +0.7% along its normal", "values": {"valence_offset_eV": 0.48, "conduction_offset_eV": -0.03, "work_of_separation_J_per_m2": 0.45, "shortest_distance_across_A": 2.5, "interface_dipole_eV": 0.59, "alignment": "between types I and II, as the two conduction edges are nearly level"}, "standard_errors": {}, "definitions": {"valence_offset_eV": "The film's valence edge less the substrate's.", "conduction_offset_eV": "The film's conduction edge less the substrate's.", "work_of_separation_J_per_m2": "The energy to part the interface into two relaxed slabs, with the film still strained.", "shortest_distance_across_A": "The shortest distance between an atom of the substrate and one of the film.", "interface_dipole_eV": "How far joining raises the film's levels against the substrate's, from where a common vacuum level puts them."}, "search": ["the learned potential PET-MAD, with D3's dispersion, relaxed 32 placings, and has a work of separation of 0.49 J/m² for this one", "Sr₃Ti₂O₇ ends, before relaxing and in one cell of its face, in SrO, TiO₂ at 2.0 Å", "SrSe ends, before relaxing and in one cell of its face, in SrSe, SrSe at 3.1 Å"], "other_endings": [], "bonding": "shortest distance across 2.50 Å (Sr–O, the film's atom first); contacts within 1.17 times their covalent radii and 0.7 Å of both atoms' shortest: Sr–O 1.3 per nm² at 2.50 Å, Se–Sr 5.3 per nm² at 3.41–3.42 Å, Sr–Sr 6.6 per nm² at 3.61–3.84 Å", "structure": {"cell_A": [[3.896, 7.792, 0.0], [-7.792, 3.896, 0.0], [0.0, 0.0, 50.4]], "symbols": "O Sr Ti O O Sr O O O Ti Sr O O Sr Ti O O Sr O O O Ti Sr O O Sr Ti O O Sr O O O Ti Sr O O Sr Ti O O Sr O O O Ti Sr O O Sr Ti O O Sr O O O Ti Sr O O Sr Ti O O Sr O O O Ti Sr O O Sr Ti O O Sr O O O Ti Sr O O Sr Ti O O Sr O O O Ti Sr O O Sr Ti O O Sr O O O Ti Sr O O Sr Ti O O Sr O O O Ti Sr O Sr Se Sr Se Sr Se Sr Se Sr Se Sr Se Sr Se Sr Se Sr Se Sr Se Sr Se Sr Se Sr Se Sr Se Sr Se Sr Se Sr Se Sr Se Sr Se Sr Se Sr Se Sr Se Sr Se Sr Se", "substrate_atoms": 120, "positions_from_the_learned_potential_A": [[-0.0, 7.79, 6.85], [-1.94, 5.85, 7.05], [-3.89, 3.9, 8.76], [-0.0, 5.84, 8.8], [-1.95, 7.79, 8.8], [-1.94, 5.85, 10.78], [-3.9, 3.89, 10.77], [-3.9, 5.84, 12.71], [-1.95, 3.9, 12.71], [-3.9, 3.9, 12.73], [-1.95, 5.84, 14.5], [-3.9, 3.9, 14.69], [-1.95, 5.84, 16.98], [-3.9, 3.9, 17.17], [-1.95, 5.84, 18.94], [-1.95, 7.79, 18.96], [-0.0, 5.84, 18.96], [-3.87, 3.91, 20.9], [-1.93, 5.85, 20.9], [-1.94, 3.87, 22.89], [-3.89, 5.84, 22.75], [-1.98, 5.85, 22.92], [-3.86, 3.85, 24.65], [-2.09, 5.78, 24.79], [-3.9, 3.89, 6.85], [-1.94, 9.74, 7.05], [-3.89, 7.79, 8.76], [-0.0, 9.74, 8.8], [-5.85, 3.89, 8.8], [-1.94, 9.74, 10.78], [-3.9, 7.79, 10.77], [-3.9, 9.74, 12.71], [-1.95, 7.79, 12.71], [-3.9, 7.79, 12.73], [-1.95, 9.74, 14.5], [-3.9, 7.79, 14.69], [-1.95, 9.74, 16.98], [-3.9, 7.79, 17.17], [-1.95, 9.74, 18.94], [-5.84, 3.9, 18.96], [-0.0, 9.74, 18.96], [-3.92, 7.79, 20.9], [-1.95, 9.74, 20.96], [-1.96, 7.81, 22.93], [-3.88, 9.75, 22.93], [-1.95, 9.75, 22.87], [-3.93, 7.85, 24.66], [-1.95, 9.75, 25.03], [-3.9, 7.79, 6.85], [-5.84, 5.85, 7.05], [-7.79, 3.9, 8.76], [-3.9, 5.84, 8.8], [1.95, 3.89, 8.8], [-5.84, 5.85, 10.78], [3.89, 7.79, 10.77], [0.0, 1.95, 12.71], [-5.84, 3.9, 12.71], [0.0, 0.0, 12.73], [-5.84, 5.84, 14.5], [-7.79, 3.9, 14.69], [-5.84, 5.84, 16.98], [0.0, 0.0, 17.17], [-5.84, 5.84, 18.94], [1.95, 3.9, 18.96], [-3.9, 5.84, 18.96], [-0.01, 0.03, 20.9], [-5.86, 5.84, 20.9], [-5.83, 3.88, 22.93], [0.03, 1.95, 22.89], [-5.81, 5.86, 22.92], [-7.74, 3.94, 24.66], [-5.69, 5.91, 24.79], [3.89, 7.79, 6.85], [1.96, 5.85, 7.05], [0.01, 3.9, 8.76], [-3.9, 9.74, 8.8], [1.95, 7.79, 8.8], [1.95, 5.85, 10.78], [-0.0, 3.89, 10.77], [0.0, 5.84, 12.71], [-5.84, 7.79, 12.71], [0.0, 3.9, 12.73], [1.95, 5.84, 14.5], [0.0, 3.9, 14.69], [1.95, 5.84, 16.98], [0.0, 3.9, 17.17], [1.95, 5.84, 18.94], [1.95, 7.79, 18.96], [-3.9, 9.74, 18.96], [-0.0, 3.9, 20.89], [1.96, 5.83, 20.9], [1.95, 3.92, 22.88], [-0.03, 5.84, 22.87], [1.94, 5.88, 22.91], [0.01, 3.91, 24.54], [1.87, 5.98, 24.79], [-0.0, 3.89, 6.85], [-1.94, 1.95, 7.05], [0.01, 7.79, 8.76], [-0.0, 1.95, 8.8], [-1.95, 3.89, 8.8], [-1.94, 1.95, 10.78], [-0.0, 7.79, 10.77], [-3.9, 1.95, 12.71], [1.95, 7.79, 12.71], [0.0, 7.79, 12.73], [-1.95, 1.95, 14.5], [0.0, 7.79, 14.69], [-1.95, 1.95, 16.98], [0.0, 7.79, 17.17], [-1.95, 1.95, 18.94], [-1.95, 3.9, 18.96], [-0.0, 1.95, 18.96], [0.01, 7.77, 20.9], [-1.95, 1.96, 20.9], [1.95, 7.79, 22.75], [-0.01, 9.73, 22.93], [-1.94, 1.92, 22.92], [-0.05, 7.76, 24.66], [-1.89, 1.79, 24.79], [-0.97, 6.85, 43.47], [-3.89, 5.87, 43.55], [-3.89, 5.87, 40.42], [-0.97, 6.85, 40.39], [-0.97, 6.84, 37.27], [-3.89, 5.87, 37.27], [-3.89, 5.87, 34.12], [-0.97, 6.84, 34.12], [-0.97, 6.88, 30.99], [-3.89, 5.87, 30.99], [-3.89, 5.87, 27.94], [-0.91, 6.85, 27.82], [-2.92, 2.95, 43.47], [-1.94, 9.77, 43.55], [-1.94, 9.77, 40.42], [-2.92, 2.95, 40.39], [-2.92, 2.95, 37.27], [-1.94, 9.76, 37.27], [-1.94, 9.76, 34.12], [-2.92, 2.95, 34.12], [-2.96, 2.94, 30.98], [-1.94, 9.77, 30.95], [-1.94, 9.76, 27.54], [-2.92, 3.0, 27.82], [-4.87, 8.79, 43.47], [0.0, 3.92, 43.55], [0.01, 3.92, 40.42], [-4.87, 8.79, 40.39], [-4.87, 8.79, 37.27], [0.0, 3.92, 37.27], [0.0, 3.92, 34.12], [-4.87, 8.79, 34.12], [-4.82, 8.8, 30.98], [0.0, 3.92, 31.07], [0.01, 3.92, 28.15], [-4.86, 8.73, 27.82], [-6.81, 4.9, 43.47], [1.95, 7.82, 43.55], [1.96, 7.82, 40.42], [-6.81, 4.9, 40.39], [-6.81, 4.89, 37.27], [1.95, 7.82, 37.27], [1.95, 7.82, 34.12], [-6.81, 4.89, 34.12], [-6.81, 4.85, 30.98], [1.95, 7.82, 30.99], [1.95, 7.82, 27.94], [-6.87, 4.89, 27.82]], "relaxed_positions_A": [[-0.0, 7.79, 6.85], [-1.94, 5.85, 7.05], [-3.89, 3.9, 8.76], [-0.0, 5.84, 8.8], [-1.95, 7.79, 8.8], [-1.94, 5.85, 10.78], [-3.9, 3.89, 10.77], [-3.9, 5.84, 12.71], [-1.95, 3.9, 12.71], [-3.9, 3.9, 12.73], [-1.95, 5.84, 14.5], [-3.9, 3.9, 14.69], [-1.95, 5.84, 16.98], [-3.9, 3.9, 17.17], [-1.95, 5.84, 18.94], [-1.95, 7.79, 18.96], [0.0, 5.84, 18.96], [-3.87, 3.91, 20.9], [-1.93, 5.85, 20.9], [-1.95, 3.87, 22.88], [-3.89, 5.84, 22.75], [-1.98, 5.84, 22.92], [-3.86, 3.84, 24.66], [-2.09, 5.78, 24.79], [-3.9, 3.89, 6.85], [-1.94, 9.74, 7.05], [-3.89, 7.79, 8.76], [-0.0, 9.74, 8.8], [-5.85, 3.89, 8.8], [-1.94, 9.74, 10.78], [-3.9, 7.79, 10.77], [-3.9, 9.74, 12.71], [-1.95, 7.79, 12.71], [-3.9, 7.79, 12.73], [-1.95, 9.74, 14.5], [-3.9, 7.79, 14.69], [-1.95, 9.74, 16.98], [-3.9, 7.79, 17.17], [-1.95, 9.74, 18.94], [-5.84, 3.9, 18.96], [0.0, 9.74, 18.96], [-3.92, 7.78, 20.9], [-1.95, 9.74, 20.96], [-1.96, 7.81, 22.93], [-3.88, 9.76, 22.93], [-1.95, 9.74, 22.87], [-3.94, 7.86, 24.66], [-1.95, 9.75, 25.04], [-3.9, 7.79, 6.85], [-5.84, 5.85, 7.05], [-7.79, 3.9, 8.76], [-3.9, 5.84, 8.8], [1.95, 3.89, 8.8], [-5.84, 5.85, 10.78], [3.89, 7.79, 10.77], [0.0, 1.95, 12.71], [-5.84, 3.9, 12.71], [0.0, 0.0, 12.73], [-5.84, 5.84, 14.5], [-7.79, 3.9, 14.69], [-5.84, 5.84, 16.98], [0.0, 0.0, 17.17], [-5.84, 5.84, 18.94], [1.95, 3.9, 18.96], [-3.9, 5.84, 18.96], [-0.01, 0.03, 20.9], [-5.86, 5.83, 20.9], [-5.83, 3.88, 22.93], [0.02, 1.95, 22.88], [-5.81, 5.85, 22.92], [-7.73, 3.94, 24.66], [-5.69, 5.91, 24.79], [3.89, 7.79, 6.85], [1.96, 5.85, 7.05], [0.01, 3.9, 8.76], [-3.9, 9.74, 8.8], [1.95, 7.79, 8.8], [1.95, 5.85, 10.78], [-0.0, 3.89, 10.77], [0.0, 5.84, 12.71], [-5.84, 7.79, 12.71], [0.0, 3.9, 12.73], [1.95, 5.84, 14.5], [0.0, 3.9, 14.69], [1.95, 5.84, 16.98], [0.0, 3.9, 17.17], [1.95, 5.84, 18.94], [1.95, 7.79, 18.96], [-3.9, 9.74, 18.96], [-0.0, 3.9, 20.9], [1.96, 5.83, 20.9], [1.95, 3.92, 22.87], [-0.03, 5.84, 22.87], [1.94, 5.88, 22.91], [0.0, 3.9, 24.54], [1.88, 5.98, 24.79], [-0.0, 3.89, 6.85], [-1.94, 1.95, 7.05], [0.01, 7.79, 8.76], [-0.0, 1.95, 8.8], [-1.95, 3.89, 8.8], [-1.94, 1.95, 10.78], [-0.0, 7.79, 10.77], [-3.9, 1.95, 12.71], [1.95, 7.79, 12.71], [0.0, 7.79, 12.73], [-1.95, 1.95, 14.5], [0.0, 7.79, 14.69], [-1.95, 1.95, 16.98], [0.0, 7.79, 17.17], [-1.95, 1.95, 18.94], [-1.95, 3.9, 18.96], [0.0, 1.95, 18.96], [0.01, 7.77, 20.9], [-1.96, 1.96, 20.9], [1.95, 7.79, 22.75], [-0.01, 9.72, 22.93], [-1.94, 1.91, 22.92], [-0.06, 7.75, 24.66], [-1.89, 1.79, 24.8], [-0.97, 6.85, 43.48], [-3.89, 5.87, 43.57], [-3.89, 5.87, 40.43], [-0.97, 6.85, 40.41], [-0.97, 6.84, 37.29], [-3.89, 5.87, 37.29], [-3.89, 5.87, 34.14], [-0.97, 6.84, 34.14], [-0.98, 6.88, 31.0], [-3.89, 5.87, 31.0], [-3.89, 5.87, 27.93], [-0.91, 6.85, 27.84], [-2.92, 2.95, 43.48], [-1.94, 9.77, 43.57], [-1.94, 9.77, 40.43], [-2.92, 2.95, 40.41], [-2.92, 2.95, 37.29], [-1.94, 9.77, 37.29], [-1.94, 9.77, 34.14], [-2.92, 2.95, 34.14], [-2.96, 2.94, 31.0], [-1.94, 9.76, 30.98], [-1.94, 9.76, 27.54], [-2.93, 3.01, 27.84], [-4.87, 8.79, 43.48], [0.0, 3.93, 43.57], [0.01, 3.93, 40.43], [-4.87, 8.8, 40.41], [-4.87, 8.79, 37.29], [0.0, 3.92, 37.29], [0.0, 3.92, 34.14], [-4.87, 8.79, 34.14], [-4.83, 8.8, 31.0], [0.0, 3.92, 31.08], [0.01, 3.92, 28.15], [-4.86, 8.73, 27.84], [-6.81, 4.9, 43.48], [1.95, 7.82, 43.57], [1.96, 7.82, 40.43], [-6.81, 4.9, 40.41], [-6.81, 4.9, 37.29], [1.95, 7.82, 37.29], [1.95, 7.82, 34.14], [-6.81, 4.9, 34.14], [-6.81, 4.86, 31.0], [1.95, 7.82, 31.0], [1.95, 7.82, 27.93], [-6.87, 4.88, 27.84]], "largest_force_eV_per_A": 0.072}, "run_times": ["structure search with the learned potential PET-MAD and D3 (168 atoms): 192 s on 16 vCPUs (AMD EPYC).", "r²SCAN+rVV10 potentials and edges of a bulk crystal in our DFT code, 2 runs (2 to 12 atoms): 7 to 9 s each on 16 vCPUs (AMD EPYC, Intel Xeon).", "HSE06 band edges of a bulk crystal in our DFT code, 2 runs (2 to 12 atoms): 6 to 14 s each on 16 vCPUs (AMD EPYC).", "r²SCAN+rVV10 relaxation of a slab in our DFT code, 3 runs (48 to 168 atoms): 67 to 371 s each on 16 vCPUs (Intel Xeon).", "r²SCAN+rVV10 single point of a slab in our DFT code, 3 runs (48 to 168 atoms): 83 to 540 s each on 16 vCPUs (Intel Xeon)."]}